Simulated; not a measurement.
{"formula": "CrVS4", "space_group": "P-6m2", "property": "magnetic ground state among collinear orders", "method": {"name": "r²SCAN+rVV10", "program": "dft", "known_error": "On insulators without a U in our tests, it told rightly whether a magnet has a net moment or is an antiferromagnet in 124 of 135, missed measured ordered moments by 0.4 μB on average, and gave an order to 9 of 22 that really have none. Its competing phases and elements may have used one too. Put on one zero, their energies agreed within 0.13 meV per atom in nine of ten, but about one magnetic run in fifty ended in another state."}, "notes": ["The moments are spins alone, and a site's is that within a sphere whose radius is about 0.4 of its atom's shortest bond.", "A label such as S1 counts that element's sites, in the structure's order."], "caution": "Some of these results are doubtful; see the notes after them.", "values": {"magnetic_order": "ferrimagnetic", "kind_of_order_is_decided_in_this_method": true, "net_moment_μB_per_formula_unit": 1.0, "magnetisation_T": 0.11, "site_moments_μB": {"Cr": [1.63, -1.63], "V": 0.9, "S1": -0.06, "S2": [0.05, -0.05]}, "list_of_orders": [{"order": "the ground state's order (spins opposed in 2/3 of the Cr–Cr pairs at 3.10 Å, none of the V–V pairs at 3.10 Å, 1/3 of the Cr–Cr pairs at 5.37 Å and half of the Cr–V pairs at 6.34 Å)", "energy_meV_per_magnetic_atom": -64}, {"order": "spins opposed in 2/3 of the Cr–Cr pairs at 3.10 Å, none of the V–V pairs at 3.10 Å, 2/3 of the Cr–Cr pairs at 5.37 Å and half of the Cr–V pairs at 6.34 Å (1.3 μB on Cr)", "energy_meV_per_magnetic_atom": -49}, {"order": "spins opposed in 2/3 of the Cr–Cr pairs at 3.10 Å, 2/3 of the V–V pairs at 3.10 Å, 2/3 of the Cr–Cr pairs at 5.37 Å and 2/3 of the Cr–V pairs at 6.34 Å (1.2 μB on Cr and 0.3 μB on V)", "energy_meV_per_magnetic_atom": -7.7}, {"order": "parallel spins (no moment on Cr)", "energy_meV_per_magnetic_atom": 0}, {"order": "Cr opposed to V (spins opposed in none of the Cr–Cr pairs at 3.10 Å, none of the V–V pairs at 3.10 Å, none of the Cr–Cr pairs at 5.37 Å and all of the Cr–V pairs at 6.34 Å) (2.0 μB on Cr)", "energy_meV_per_magnetic_atom": 118}]}, "structure": {"cell": {"a": 3.147, "c": 12.162}, "sites": [["Cr", "1a", 0, 0, 0], ["V", "1d", "1/3", "2/3", 0.5], ["S", "2g", 0, 0, 0.3777], ["S", "2h", "1/3", "2/3", 0.1188]], "relaxed_in": "r²SCAN+rVV10", "starting_structure": "a guess, made by putting other elements into another crystal's structure, and relaxing or resizing it with learned potentials"}, "ground_state": {"method": "r²SCAN+rVV10", "program": "dft", "energy_above_hull_meV_per_atom": 103}, "notes_on_the_results": {"notes": ["By their coarse meshes of k-points, the list's energies can be several meV off.", "The crystal's relaxation began in space group P3m1 with 6 atoms in the primitive cell, and ended within 0.03 Å of the higher symmetry of space group P-6m2.", "Spins are opposed in 2/3 of the Cr–Cr pairs at 3.15 Å and in none of the V–V pairs at 3.15 Å.", "This is the lowest state found from 21 collinear starts. The list's distances and energies, per Cr or V atom, are from rougher runs with fewer k-points, on the structure relaxed from parallel spins. With the two compared states relaxed and with the full k-points, this state lies 80 meV per Cr or V atom below parallel spins. The list leaves out further states, from −7.6 up.", "In its magnetic order, a distortion strains the crystal by up to 0.2% and shifts atoms by up to 0.01 Å, which is averaged out in the structure that is given.", "Calculated moments can open a gap as narrow as this crystal's in one that is really a metal, as r²SCAN's do in TaSe₂, though a real gap may also be wider."]}}